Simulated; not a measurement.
{"property": "ideal tensile strength", "host": "Co", "host_structure": "hcp", "load": "tension along [0 0 0 1]", "hydrostatic_pressure_GPa": -2, "series": ["The ideal strength of hcp Co in tension along [0 0 0 1], by pressure"], "definition": "The crystal is stretched along [0 0 0 1], which is z, with its atoms and the other five stresses relaxed. The x axis is along [2 -1 -1 0]. The pressure, which is negative in tension, is applied first and kept. Strains are from that state, and stresses are beyond it. The ideal strength is the first peak of the true stress against the engineering strain, along a path that keeps the cell's periodicity and the symmetry that the load leaves. It is an upper bound for a crystal with no defects, and real ones usually fail far below it.", "method": "PBEsol, r²SCAN and RPBE each relaxed the crystal and followed its own path, in VASP 6.6.1 (a patched build), in a cell of 2 atoms with 17,496 k-points and Methfessel–Paxton smearing of 0.16 eV. All values are from plane waves to 600 eV and the PAW dataset Co_sv_GW. Stresses were corrected for the basis's Pulay stress. An optimiser of ours relaxed whatever the load's symmetry leaves free, until what was left should change the stress by about 1% or 0.02 GPa, though a point, even the peak, can be some 6% high where the crystal is about to give way. The highest point was then nudged, within that symmetry, and relaxed again more tightly. A fall of under 2% or 0.12 GPa isn't counted as a peak. The peak is the highest calculated point, so its strain can be off by half a step, and its stress can be about 2% low. The runs had collinear spin, from a ferromagnetic start. PBEsol's path was tested near its highest stress, and further back if it was unstable there. The test took the phonons by finite displacements (Phonopy), at the 18 wavevectors of a supercell of 36 atoms with 288 k-points, and long waves in every direction from the elastic constants under that stress. It misses instabilities at other wavevectors, and any that has healed by that strain. Wavevectors are in the conventional cell's reciprocal vectors. There is no spin–orbit coupling, zero-point motion or temperature.", "known_errors": "Values of this sort haven't been checked against measurements. In a sample of cases, a finer k-mesh with less smearing moved most peaks by under 1%, but several metals' by up to 7%. Where a curve pauses, the mesh can also decide whether that pause counts as the first peak, and so change the value severalfold. Single points in a second code, our DFT code, on the same structures gave most peak stresses within 2%, and all over 1 GPa within 6%. A metal's first slope is less certain than its peak. r²SCAN overstates ferromagnetic metals' moments, so PBEsol is the main method here.", "doubts": ["r²SCAN wrongly puts hcp Co 33 meV an atom above fcc, and in it the basal planes gain about 4 meV an atom by pairing up, even with no load. Where the load's symmetry allows, its path falls into that form, so an early peak of its own is probably the functional's fault."], "peak_stress_GPa": {"PBEsol": 38.9, "r2SCAN": 36.0, "RPBE": 30.4}, "agreement": "The methods span 8.5 GPa, or 24% of their mean size.", "strain_at_the_peak_percent": {"PBEsol": 25.0, "r2SCAN": 30.0, "RPBE": 25.0}, "how_the_path_ends": {"PBEsol, r2SCAN and RPBE": "The stress passes through a smooth peak."}, "earlier_instability": "In PBEsol the path becomes unstable at about 10.1% strain and 28.5 GPa, which is 73% of its highest stress, by a soft phonon at q = (0.667, -0.333, 0.5). Beyond that the crystal would leave this path. It may fail there, or turn into a less symmetric form that carries more, which wasn't followed.", "unstrained_crystal": {"space_group": "P6_3/mmc (194)", "conventional_cell_to_which_the_indices_refer": {"PBEsol": {"a_ang": 2.464, "c_ang": 3.98, "gamma": 120.0}, "r2SCAN": {"a_ang": 2.476, "c_ang": 4.027, "gamma": 120.0}, "RPBE": {"a_ang": 2.525, "c_ang": 4.086, "gamma": 120.0}}, "structure_PBEsol": {"cell_ang": [[2.464, 0.0, 0.0], [-1.232, 2.134, 0.0], [0.0, 0.0, 3.98]], "atoms_ang": ["Co 0.000 1.423 0.995", "Co 1.232 0.711 2.985"]}}, "path_PBEsol": {"columns": ["strain_percent", "stress_GPa", "enthalpy_meV_per_atom", "volume_change_percent", "strain_along_x_percent", "strain_along_y_percent", "the_Co–Co_bond_that_stretches_most_ang", "moment_muB_per_cell"], "rows": ["0.0 | -0.05 | 0.0 | 0.0 | 0.0 | 0.0 | 2.446 | 3.16", "1.0 | 3.82 | 1.3 | 0.6 | -0.2 | -0.2 | 2.461 | 3.17", "2.5 | 9.23 | 7.7 | 1.5 | -0.5 | -0.5 | 2.483 | 3.19", "5.0 | 16.9 | 29.1 | 3.1 | -0.9 | -0.9 | 2.521 | 3.24", "7.5 | 23.2 | 61.3 | 4.8 | -1.3 | -1.3 | 2.559 | 3.28", "10.0 | 28.3 | 102.2 | 6.5 | -1.6 | -1.6 | 2.598 | 3.31", "12.5 | 32.3 | 150.2 | 8.3 | -1.9 | -1.9 | 2.638 | 3.35", "15.0 | 35.2 | 203.4 | 10.1 | -2.1 | -2.1 | 2.679 | 3.39", "17.5 | 37.2 | 260.0 | 12.0 | -2.4 | -2.4 | 2.72 | 3.42", "20.0 | 38.4 | 318.9 | 13.8 | -2.6 | -2.6 | 2.761 | 3.45", "22.5 | 38.8 | 378.8 | 15.6 | -2.8 | -2.8 | 2.803 | 3.47", "25.0 | 38.9 | 438.8 | 17.5 | -3.0 | -3.0 | 2.844 | 3.49", "27.5 | 38.7 | 498.5 | 19.4 | -3.2 | -3.2 | 2.887 | 3.51", "30.0 | 38.4 | 557.6 | 21.3 | -3.4 | -3.4 | 2.93 | 3.52", "32.5 | 37.9 | 615.8 | 23.3 | -3.5 | -3.5 | 2.973 | 3.54"]}, "tests_of_stability_PBEsol": {"columns": ["strain_percent", "lowest_phonon", "stiffness_of_the_softest_long_wave_GPa"], "rows": ["7.5 | 2.37 THz at q = (0.667, -0.333, 0.5) | 59.7", "10.0 | 0.49 THz at q = (0.667, -0.333, 0.5) | 45.9", "12.5 | 2.15i THz at q = (0.667, -0.333, 0.5) | 33.6", "20.0 | 3.90i THz at q = (0.667, -0.333, 0.5) | -1.2"]}, "path_r2SCAN_strain_percent_and_stress_GPa": "0.0 -0.06; 1.0 3.07; 2.5 7.6; 5.0 14.2; 7.5 19.5; 10.0 23.6; 12.5 26.5; 15.0 28.8; 17.5 30.4; 20.0 32.1; 22.5 33.7; 25.0 34.9; 27.5 35.6; 30.0 36.0; 32.5 35.9; 35.0 35.5; 37.5 34.8", "path_RPBE_strain_percent_and_stress_GPa": "0.0 0.03; 1.0 3.03; 2.5 7.27; 5.0 13.3; 7.5 18.2; 10.0 22.3; 12.5 25.3; 15.0 27.5; 17.5 29.0; 20.0 29.9; 22.5 30.4; 25.0 30.4; 27.5 30.3; 30.0 30.0; 32.5 29.6", "at_the_highest_stress_PBEsol": {"space_group": "P6_3/mmc (194)", "stresses_xx_yy_zz_yz_xz_xy_GPa_tension_positive": [-0.03, -0.03, 38.9, 0.0, 0.0, 0.0], "bonds_in_the_cell_with_their_lengths_unstrained_and_here_ang": ["6 Co–Co: 2.45 to 2.84", "6 Co–Co: 2.46 to 2.39"], "structure": {"cell_ang": [[2.389, 0.0, 0.0], [-1.195, 2.069, 0.0], [0.0, 0.0, 4.975]], "atoms_ang": ["Co 0.000 1.379 1.244", "Co 1.195 0.690 3.731"]}}, "run_times": ["PBEsol relaxation of the crystal, in VASP, 2 runs (2 atoms): 159 to 621 s each on 16 vCPUs (AMD EPYC).", "PBEsol relaxations along the path, in VASP (2 atoms): 1,278 s on 16 vCPUs (AMD EPYC).", "PBEsol phonons and stiffness of the unstrained crystal, in VASP (36 atoms): 15,939 s on 32 vCPUs (Intel Xeon).", "PBEsol phonons and stiffness of the strained crystal, in VASP, 4 runs (36 atoms): 18,551 to 23,346 s each on 32 vCPUs (AMD EPYC).", "r²SCAN relaxation of the crystal, in VASP (2 atoms): 490 s on 16 vCPUs (AMD EPYC).", "r²SCAN relaxations along the path, in VASP, 4 runs (2 atoms): 1,257 to 1,930 s each on 16 vCPUs (AMD EPYC, Intel Xeon).", "RPBE relaxation of the crystal, in VASP (2 atoms): 309 s on 16 vCPUs (AMD EPYC).", "RPBE relaxations along the path, in VASP, 2 runs (2 atoms): 796 to 1,290 s each on 16 vCPUs (AMD EPYC)."]}